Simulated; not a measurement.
{"formula": "CaAu3In2", "space_group": "P6/mmm", "property": "plasma frequency and Fermi velocity", "method": {"name": "r²SCAN", "program": "The DFT code and BoltzTraP2 26.3.1", "known_error": "In our tests on 28 metals, its plasma frequencies missed the measured ones by 13% in the median and were mostly too high, most of all in the magnets Fe and FeSn, at 1.7 and 2.6 times the measured."}, "notes": ["BoltzTraP2 interpolated the bands from 330 irreducible k-points. The sums over the Fermi surface are at 300 K, without spin–orbit coupling. The plasma frequency is Drude's, unscreened. All electrons are taken to have one mean free path λ, which isn't calculated. Correlations that make electrons heavier are left out."], "structure": {"cell": {"a": 5.876, "c": 4.489}, "sites": [["Ca", "1a", 0, 0, 0], ["Au", "3g", 0.5, 0, 0.5], ["In", "2c", "1/3", "2/3", 0]], "relaxed_in": "r²SCAN", "starting_structure": "a guess, made by putting other elements into a known structure and scaling its cell"}, "values": {"plasma_frequency_eV": 5.25, "rms_fermi_velocity_1e5_m_per_s": 8.38, "resistivity_times_mean_free_path_1e-16_ohm_m2": 16.5, "lowest_plasma_frequency_eV": 4.27, "highest_plasma_frequency_eV": 6.81, "resistivity_times_mean_free_path_along_best_axis_1e-16_ohm_m2": 11.9, "resistivity_times_mean_free_path_along_worst_axis_1e-16_ohm_m2": 20.5}, "ground_state": {"method": "r²SCAN", "program": "dft", "energy_above_hull_meV_per_atom": 154, "magnetic_order": "none"}, "notes_on_the_results": {"notes": ["The plasma frequency is 4.27 eV in the ab plane and 6.81 along c, with a root mean square of 5.25. On their own k-mesh, these sums have 0.34 states per eV and atom at the Fermi level.", "The resistivity times λ is 20.5 × 10⁻¹⁶ Ω m² in the ab plane and 11.9 along c, with a harmonic mean of 16.5."]}, "run_times": {"this_property": ["r²SCAN single point with band energies, 2 runs (6 atoms, 441 k-points): 8 s (bands at 128 k-points) and 15 s (bands at 60 k-points) on 4 vCPUs (AMD EPYC).", "r²SCAN single point with band energies, 3 runs (6 atoms, 441 k-points): from 9 s (bands at 330 k-points) to 10 s (bands at 320 k-points) on 16 vCPUs (AMD EPYC), summing to 29 s.", "BoltzTraP2, band interpolation and Boltzmann transport, 3 runs (6 atoms, 4 bands): from 7 s (330 irreducible k-points) to 13 s (128 irreducible k-points) on 4 vCPUs (AMD EPYC), summing to 32 s.", "Together these used 11 vCPU-minutes."]}}